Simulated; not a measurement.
{"series": "Adsorption of oxidants on graphite(0001)", "what_changes": "the oxidant", "about": "These values are gathered from the members' own records, and the series may have further members that aren't given here. A pair of members is compared in the methods that have both. The methods disagree on it if two put it in opposite orders, each by more than any stated margin, and it's otherwise too close to tell if one is within that margin. Signs are counted likewise. A percentage is null where the mean size is within the margin. Agreement between methods doesn't show that they're right.", "quantities": [{"quantity": "adsorption energy, in eV", "methods_and_checks": ["Plane-wave PAW DFT, with one adsorbate in a periodic slab's cell. A learned potential proposed the poses, r²SCAN+rVV10 relaxed the best, and the other functionals took its lowest structure, which they relaxed again on metals and left as it was elsewhere, so another form may be lower in them. Each value is for the lowest structure found in which the adsorbate stays whole, counted from the clean slab and the free adsorbate, and is negative for binding. A member that reacted in every start, or in effect in its lowest structure, is missing. Reactions weren't searched for and no barrier was calculated, so a member with no remark on a lower product may be only metastable too. Members can also differ in their cell, as each one's coverage shows, and unlike surfaces in their slab's thickness and in how fully they're ended."], "members": [{"member": "H2O", "note": "0.8 per nm²; no bond to the surface", "r²SCAN+rVV10": -0.14, "rev-vdW-DF2": -0.12, "RPBE-D3": -0.13}, {"member": "O2", "note": "0.8 per nm²; no bond to the surface; its class is unchecked against measurements", "r²SCAN+rVV10": -0.13, "rev-vdW-DF2": -0.12, "RPBE-D3": -0.1}, {"member": "O3", "note": "0.8 per nm²; no bond to the surface", "r²SCAN+rVV10": -0.43, "rev-vdW-DF2": -0.43, "RPBE-D3": -0.37}], "agreement": {"margin": 0.05, "all methods": {"on_each_member's_sign": {"agree": 3, "disagree": 0}, "on_each_pair's_order": {"agree": 2, "disagree": 0, "too_close_to_tell": 1}}, "rev-vdW-DF2 against r²SCAN+rVV10": {"on_each_member's_sign": {"agree": 3, "disagree": 0}, "on_each_pair's_order": {"agree": 2, "disagree": 0, "too_close_to_tell": 1}, "mean_difference": 0.01, "mean_absolute_difference_as_percent_of_the_mean_size": 4.3, "mean_absolute_difference_in_changes_between_members_as_percent_of_their_mean_size": 6.7}, "RPBE-D3 against r²SCAN+rVV10": {"on_each_member's_sign": {"agree": 3, "disagree": 0}, "on_each_pair's_order": {"agree": 2, "disagree": 0, "too_close_to_tell": 1}, "mean_difference": 0.0333, "mean_absolute_difference_as_percent_of_the_mean_size": 14.3, "mean_absolute_difference_in_changes_between_members_as_percent_of_their_mean_size": 16.7}}}]}